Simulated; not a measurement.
{"material": "P3₁21 BiPO₄(0001) on R3m Sb₂TeSe₂(0001)", "family": "junctions of semiconductors and insulators", "design": {"substrate": "Sb2TeSe2", "film": "BiPO4", "fit": 1}, "method": "One abrupt interface between two stoichiometric slabs in vacuum, at 0 K, with the film strained to the substrate. Indices are on the axes of each space group's standard setting. Each crystal was relaxed beforehand in r²SCAN+rVV10 in VASP. The learned potential PET-MAD ranked its faces and endings, and with D3 chose the arrangement, and but for magnetic metals and some other magnets set the film's thinning and inner displacements and each slab's far face, which DFT holds as they are. r²SCAN+rVV10 in our DFT code (PAW, 480 eV, dipole correction) relaxed up to 6 Å on each side of the interface, and the same atoms of each slab alone, for up to three pairs of endings. The values are those of the pair with the highest work of separation less the cost of its two cuts, which is the potential's less what the bare slabs gain in DFT. Band edges are those of the unstrained bulk crystals in HSE06, plus any spin–orbit shift, lined up by the atoms' potentials in each slab's middle, and followed to the interface along any field there. The spin–orbit shifts of Sb₂TeSe₂ and BiPO₄ are HSE06's own, on that build. They're how far the whole zone's edges move, against the mean potential, when the coupling is turned on. A bare slab's levels follow its field only until a band edge reaches the Fermi level, but the dipole follows it all the way, as the joined cell's levels do.", "check_against_measurements": {"summary": "The valence offsets were compared with published measurements on 103 pairs, whatever face was measured, and the conduction offsets on 40, many of them derived from measured gaps. They were 0.91 and 0.93 eV off (root mean square). Half of the valence offsets were within 0.38 eV, but 19 missed by over 1 eV, and the worst by 3.9 eV. Sorted afterwards, those with a face that is said to be made neutral by a partly filled plane, or with a warning of a field, did no better than predicting no change, and those with a gap of over 6 eV were about 1.2 eV off. The work and the dipole are unchecked. About a fifth of the library was added after this comparison: most of its magnets, ordered alloys and semimetals, every crystal of over 24 atoms, and those with Pr, Nd or a noble gas.", "properties": {"valence offset": {"bar": "missed, with a mean error in a change of 0.92 eV, against a bar of 0.35 and 1.76 for predicting no change", "least_change_taken_as_resolved": "0.95 eV"}, "conduction offset": {"bar": "missed, with a mean error in a change of 0.70 eV, against a bar of 0.35 and 1.42 for predicting no change", "least_change_taken_as_resolved": "0.95 eV"}}}, "known_limit": "Our DFT code often warns that a k-mesh, which is shifted off Γ, lacks the crystal's symmetry. For 107 bulk crystals with that warning, the HSE06 gaps were within 0.1 eV of VASP's. Its effect on the slabs is untested.", "warnings": ["Nothing tests how far the two crystals would react in time, or whether this interface could be grown. Other faces, endings or oxygen contents can give very different values."], "caution": "Some of these results are doubtful; see the notes after them.", "substrate": {"formula": "Sb2TeSe2", "space_group": "R3m", "lattice_lengths_A": [4.113, 4.113, 29.757], "face": "(0001)", "cells_in_the_ending": 1, "outer_planes_before_relaxing": "Te, Sb at 1.8 Å", "on_the_relaxed_bare_face": "each element's outermost atom lies at a depth of 0.0 Å for Te, 1.8 Å for Sb and 3.6 Å for Se", "hse06_gap_eV": 0.33, "r2scan_rvv10_gap_without_spin_orbit_coupling_eV": 0.57, "spin_orbit_coupling_included": true, "bare_ionisation_energy_eV": null, "bare_electron_affinity_eV": null}, "film": {"formula": "BiPO4", "space_group": "P3_121", "lattice_lengths_A": [6.953, 6.953, 6.444], "face": "(0001)", "cells_in_the_ending": 2, "outer_planes_before_relaxing": "BiO₄, P₂ at 1.1 Å, Bi₂O₆ at 2.1 Å, O₂ at 2.4 Å", "on_the_relaxed_bare_face": "each element's outermost atom lies at a depth of 0.0 Å for O, 0.2 Å for Bi and 0.9 Å for P", "note": "The lattice lengths are the unstrained crystal's, and the bare levels the strained film's.", "hse06_gap_eV": 4.91, "r2scan_rvv10_gap_without_spin_orbit_coupling_eV": 4.89, "spin_orbit_coupling_included": true, "bare_ionisation_energy_eV": 8.13, "bare_electron_affinity_eV": 3.22}, "fit": "2 cells of BiPO₄(0001) on 6 of Sb₂TeSe₂(0001), with [1-210] along [10-10], in 87.9 Å² and 198 atoms; the film is strained by +2.5% and +2.5% in the plane and −0.6% along its normal", "values": {"valence_offset_eV": -2.6, "conduction_offset_eV": 1.97, "work_of_separation_J_per_m2": 0.3, "shortest_distance_across_A": 2.9, "interface_dipole_eV": 0.58, "alignment": "straddling (type I), with the lower conduction edge in Sb₂TeSe₂ and the higher valence edge in Sb₂TeSe₂"}, "standard_errors": {"valence_offset_eV": 0.12, "conduction_offset_eV": 0.12, "interface_dipole_eV": 0.12}, "definitions": {"valence_offset_eV": "The film's valence edge less the substrate's.", "conduction_offset_eV": "The film's conduction edge less the substrate's.", "work_of_separation_J_per_m2": "The energy to part the interface into two relaxed slabs, with the film still strained.", "shortest_distance_across_A": "The shortest distance between an atom of the substrate and one of the film.", "interface_dipole_eV": "How far joining raises the film's levels against the substrate's, from where a common vacuum level puts them.", "standard_errors": "Rough allowances for tied endings, a field in a slab, charge in r²SCAN's bands or a semimetal's gap on the k-mesh. They aren't statistical, and leave out the method's own error."}, "search": ["the learned potential PET-MAD, with D3's dispersion, relaxed 32 placings, and has a work of separation of 0.33 J/m² for this one", "Sb₂TeSe₂ ends, before relaxing and in one cell of its face, in Te, Sb at 1.8 Å", "BiPO₄(0001) is made neutral by a partly filled outer plane, and ends, before relaxing and in 2 cells of its face, in BiO₄, P₂ at 1.1 Å, Bi₂O₆ at 2.1 Å, O₂ at 2.4 Å", "BiPO₄ is chiral, and the search may have laid it in either hand"], "other_endings": [], "bonding": "shortest distance across 2.90 Å (O–Te, the film's atom first); contacts within 1.17 times their covalent radii and 0.7 Å of both atoms' shortest: Bi–Te 1.1 per nm² at 3.12 Å", "structure": {"cell_A": [[0.0, 7.125, 0.0], [-12.34, 0.0, 0.0], [0.0, 0.0, 61.44]], "symbols": "Se Sb Se Sb Te Se Sb Se Sb Te Se Sb Se Sb Te Se Sb Se Sb Te Se Sb Se Sb Te Se Sb Se Sb Te Se Sb Se Sb Te Se Sb Se Sb Te Se Sb Se Sb Te Se Sb Se Sb Te Se Sb Se Sb Te Se Sb Se Sb Te Se Sb Se Sb Te Se Sb Se Sb Te Se Sb Se Sb Te Se Sb Se Sb Te Se Sb Se Sb Te Se Sb Se Sb Te Bi O O O O P P O O O O Bi Bi O O O O P P O O O O Bi Bi O O O O P P O O O O Bi Bi O O O O P P O O O O Bi Bi O O O O P P O O O O Bi Bi O O O O P P O O O O Bi Bi O O O O P P O O O O Bi Bi O O O O P P O O O O Bi Bi O O O O P P O O O O Bi", "substrate_atoms": 90, "positions_from_the_learned_potential_A": [[-8.22, 2.37, 6.69], [-6.17, 3.56, 8.18], [-6.16, 1.19, 10.01], [-8.23, 2.37, 11.86], [-8.23, 0.0, 13.63], [-6.17, 1.19, 16.62], [-8.23, 2.37, 18.12], [-8.23, 0.0, 19.93], [-6.17, 1.19, 21.78], [-8.23, 2.37, 23.55], [-8.23, 0.0, 26.54], [-6.17, 1.19, 28.04], [-8.21, 2.37, 29.87], [-4.12, 7.08, 31.79], [-6.17, 1.16, 33.56], [-10.28, 5.94, 6.69], [-8.22, 7.12, 8.18], [-8.22, 4.75, 10.01], [-10.28, 5.94, 11.86], [-10.28, 3.56, 13.63], [-8.23, 4.75, 16.62], [-10.28, 5.94, 18.12], [-10.28, 3.56, 19.93], [-8.23, 4.75, 21.78], [-10.28, 5.94, 23.55], [-10.28, 3.56, 26.54], [-8.23, 4.75, 28.04], [-10.24, 5.92, 29.8], [-6.18, 3.52, 31.79], [-8.23, 4.74, 33.49], [-4.11, 2.37, 6.69], [-2.05, 3.56, 8.18], [-2.05, 1.19, 10.01], [-4.11, 2.37, 11.86], [-4.11, 0.0, 13.63], [-2.06, 1.19, 16.62], [-4.11, 2.37, 18.12], [-4.11, 0.0, 19.93], [-2.06, 1.19, 21.78], [-4.11, 2.37, 23.55], [-4.11, 0.0, 26.54], [-2.06, 1.19, 28.04], [-4.13, 2.36, 29.84], [-0.05, 0.14, 31.62], [-2.04, 1.16, 33.45], [-6.17, 5.94, 6.69], [-4.11, 7.12, 8.18], [-4.11, 4.75, 10.01], [-6.17, 5.94, 11.86], [-6.17, 3.56, 13.63], [-4.11, 4.75, 16.62], [-6.17, 5.94, 18.12], [-6.17, 3.56, 19.93], [-4.11, 4.75, 21.78], [-6.17, 5.94, 23.55], [-6.17, 3.56, 26.54], [-4.11, 4.75, 28.04], [-6.19, 5.93, 29.88], [-2.16, 3.53, 31.71], [-4.11, 4.72, 33.54], [-12.34, 2.37, 6.69], [-10.28, 3.56, 8.18], [-10.28, 1.19, 10.01], [-12.34, 2.37, 11.86], [-12.34, 0.0, 13.63], [-10.28, 1.19, 16.62], [-0.0, 2.37, 18.12], [-12.34, 0.0, 19.93], [-10.28, 1.19, 21.78], [-12.34, 2.37, 23.55], [-12.34, 0.0, 26.54], [-10.28, 1.19, 28.04], [-0.01, 2.41, 29.83], [-8.17, 0.0, 31.77], [-10.32, 1.21, 33.45], [-2.05, 5.94, 6.69], [-12.34, 7.12, 8.18], [-12.33, 4.75, 10.01], [-2.06, 5.94, 11.86], [-2.06, 3.56, 13.63], [-12.34, 4.75, 16.62], [-2.06, 5.94, 18.12], [-2.06, 3.56, 19.93], [-12.34, 4.75, 21.78], [-2.06, 5.94, 23.55], [-2.06, 3.56, 26.54], [-0.0, 4.75, 28.04], [-2.07, 5.94, 29.85], [-10.25, 3.58, 31.67], [-0.06, 4.84, 33.27], [-5.22, 0.14, 54.56], [-3.24, 6.44, 54.64], [-8.43, 3.6, 54.46], [-0.9, 5.46, 54.75], [-6.46, 1.99, 54.49], [-1.95, 5.95, 53.86], [-7.61, 2.57, 53.66], [-1.54, 0.04, 52.91], [-7.1, 3.49, 52.46], [-2.42, 4.91, 52.76], [-8.41, 1.47, 52.95], [-2.04, 2.14, 52.66], [-8.52, 5.18, 52.8], [-4.43, 1.03, 52.69], [-10.51, 4.37, 52.58], [-12.32, 2.64, 52.52], [-6.03, 6.35, 52.74], [-5.19, 0.07, 51.7], [-11.38, 3.51, 51.67], [-4.26, 6.34, 50.86], [-10.53, 2.62, 50.75], [-12.22, 4.39, 50.7], [-6.06, 0.83, 50.71], [-2.05, 5.72, 50.71], [-8.34, 2.07, 50.66], [-2.14, 1.34, 50.63], [-8.34, 4.76, 50.57], [-2.84, 3.65, 50.37], [-9.01, 7.1, 50.44], [-2.55, 2.39, 49.55], [-8.71, 5.88, 49.57], [-3.78, 1.93, 48.74], [-9.96, 5.5, 48.74], [-1.41, 2.56, 48.54], [-7.58, 6.12, 48.54], [-5.27, 0.27, 48.49], [-11.44, 3.83, 48.49], [-2.96, 6.13, 48.46], [-9.13, 2.56, 48.46], [-0.59, 5.49, 48.24], [-6.76, 1.93, 48.24], [-1.84, 5.89, 47.43], [-8.01, 2.33, 47.43], [-1.57, 0.03, 46.59], [-7.74, 3.6, 46.59], [-2.24, 4.81, 46.41], [-8.41, 1.25, 46.41], [-2.24, 2.16, 46.36], [-8.41, 5.73, 46.36], [-4.52, 0.82, 46.31], [-10.69, 4.38, 46.31], [-0.07, 2.64, 46.14], [-6.24, 6.2, 46.14], [-5.27, 7.07, 45.3], [-11.44, 3.51, 45.3], [-4.3, 6.2, 44.47], [-10.47, 2.64, 44.47], [-12.2, 4.36, 44.26], [-6.03, 0.79, 44.26], [-2.13, 5.73, 44.24], [-8.3, 2.16, 44.24], [-2.15, 1.25, 44.18], [-8.32, 4.81, 44.18], [-2.82, 3.6, 44.0], [-8.99, 0.04, 44.0], [-2.53, 2.33, 43.16], [-8.7, 5.89, 43.16], [-3.78, 1.93, 42.34], [-9.96, 5.5, 42.34], [-1.41, 2.56, 42.14], [-7.58, 6.12, 42.14], [-5.27, 0.27, 42.08], [-11.44, 3.83, 42.08], [-2.96, 6.13, 42.06], [-9.13, 2.56, 42.06], [-0.59, 5.49, 41.84], [-6.76, 1.93, 41.84], [-1.83, 5.93, 41.05], [-8.0, 2.31, 41.03], [-1.58, 0.05, 40.16], [-7.73, 3.52, 40.12], [-2.25, 4.86, 39.98], [-8.38, 1.17, 40.04], [-2.33, 2.16, 39.93], [-8.38, 5.62, 39.96], [-4.51, 0.85, 39.87], [-10.67, 4.41, 39.91], [-0.12, 2.74, 39.78], [-6.18, 6.18, 39.81], [-5.33, 7.09, 38.9], [-11.51, 3.59, 38.94], [-4.37, 6.24, 38.04], [-10.63, 2.73, 37.99], [-12.28, 4.51, 37.93], [-6.22, 0.8, 37.98], [-2.28, 5.75, 37.99], [-8.24, 1.64, 37.85], [-2.04, 1.38, 37.78], [-8.36, 4.99, 37.6], [-2.86, 3.68, 37.66], [-9.6, 7.06, 38.13], [-2.42, 2.48, 36.73], [-9.13, 6.14, 36.92], [-3.48, 2.06, 35.77], [-10.33, 5.61, 36.1], [-1.13, 2.91, 35.95], [-8.31, 0.02, 36.1], [-11.4, 3.64, 36.06]], "relaxed_positions_A": [[-8.22, 2.37, 6.69], [-6.17, 3.56, 8.18], [-6.16, 1.19, 10.01], [-8.23, 2.37, 11.86], [-8.23, 0.0, 13.63], [-6.17, 1.19, 16.62], [-8.23, 2.37, 18.12], [-8.23, 0.0, 19.93], [-6.17, 1.19, 21.78], [-8.23, 2.37, 23.55], [-8.23, 0.0, 26.54], [-6.17, 1.19, 28.04], [-8.23, 2.37, 29.94], [-4.11, 7.08, 31.78], [-6.16, 1.15, 33.56], [-10.28, 5.94, 6.69], [-8.22, 7.12, 8.18], [-8.22, 4.75, 10.01], [-10.28, 5.94, 11.86], [-10.28, 3.56, 13.63], [-8.23, 4.75, 16.62], [-10.28, 5.94, 18.12], [-10.28, 3.56, 19.93], [-8.23, 4.75, 21.78], [-10.28, 5.94, 23.55], [-10.28, 3.56, 26.54], [-8.23, 4.75, 28.04], [-10.24, 5.92, 29.83], [-6.18, 3.52, 31.79], [-8.21, 4.72, 33.52], [-4.11, 2.37, 6.69], [-2.05, 3.56, 8.18], [-2.05, 1.19, 10.01], [-4.11, 2.37, 11.86], [-4.11, 0.0, 13.63], [-2.06, 1.19, 16.62], [-4.11, 2.37, 18.12], [-4.11, 0.0, 19.93], [-2.06, 1.19, 21.78], [-4.11, 2.37, 23.55], [-4.11, 0.0, 26.54], [-2.06, 1.19, 28.04], [-4.11, 2.36, 29.89], [-0.04, 0.14, 31.6], [-2.04, 1.16, 33.46], [-6.17, 5.94, 6.69], [-4.11, 7.12, 8.18], [-4.11, 4.75, 10.01], [-6.17, 5.94, 11.86], [-6.17, 3.56, 13.63], [-4.11, 4.75, 16.62], [-6.17, 5.94, 18.12], [-6.17, 3.56, 19.93], [-4.11, 4.75, 21.78], [-6.17, 5.94, 23.55], [-6.17, 3.56, 26.54], [-4.11, 4.75, 28.04], [-6.2, 5.93, 29.9], [-2.15, 3.54, 31.71], [-4.11, 4.72, 33.56], [-12.34, 2.37, 6.69], [-10.28, 3.56, 8.18], [-10.28, 1.19, 10.01], [-12.34, 2.37, 11.86], [-12.34, 0.0, 13.63], [-10.28, 1.19, 16.62], [0.0, 2.37, 18.12], [-12.34, 0.0, 19.93], [-10.28, 1.19, 21.78], [-12.34, 2.37, 23.55], [-12.34, 0.0, 26.54], [-10.28, 1.19, 28.04], [-0.0, 2.4, 29.88], [-8.17, -0.0, 31.75], [-10.31, 1.2, 33.49], [-2.05, 5.94, 6.69], [-12.34, 7.12, 8.18], [-12.33, 4.75, 10.01], [-2.06, 5.94, 11.86], [-2.06, 3.56, 13.63], [-12.34, 4.75, 16.62], [-2.06, 5.94, 18.12], [-2.06, 3.56, 19.93], [-12.34, 4.75, 21.78], [-2.06, 5.94, 23.55], [-2.06, 3.56, 26.54], [0.0, 4.75, 28.04], [-2.06, 5.94, 29.87], [-10.24, 3.58, 31.71], [-0.08, 4.87, 33.37], [-5.22, 0.13, 54.57], [-3.24, 6.43, 54.66], [-8.43, 3.59, 54.48], [-0.9, 5.45, 54.77], [-6.46, 1.98, 54.5], [-1.95, 5.94, 53.87], [-7.61, 2.57, 53.67], [-1.54, 0.03, 52.93], [-7.1, 3.49, 52.48], [-2.42, 4.9, 52.78], [-8.41, 1.46, 52.96], [-2.04, 2.13, 52.67], [-8.52, 5.17, 52.81], [-4.43, 1.02, 52.7], [-10.5, 4.36, 52.6], [-12.31, 2.63, 52.54], [-6.03, 6.35, 52.75], [-5.19, 0.06, 51.71], [-11.38, 3.51, 51.68], [-4.26, 6.33, 50.88], [-10.53, 2.61, 50.76], [-12.22, 4.38, 50.71], [-6.06, 0.83, 50.73], [-2.05, 5.71, 50.72], [-8.34, 2.07, 50.67], [-2.14, 1.33, 50.64], [-8.33, 4.75, 50.58], [-2.84, 3.64, 50.39], [-9.01, 7.09, 50.46], [-2.55, 2.38, 49.56], [-8.71, 5.87, 49.58], [-3.78, 1.93, 48.76], [-9.95, 5.49, 48.76], [-1.4, 2.55, 48.55], [-7.57, 6.11, 48.55], [-5.27, 0.26, 48.5], [-11.44, 3.83, 48.5], [-2.96, 6.12, 48.47], [-9.13, 2.56, 48.47], [-0.59, 5.48, 48.26], [-6.76, 1.92, 48.26], [-1.84, 5.88, 47.44], [-8.01, 2.32, 47.44], [-1.57, 0.03, 46.6], [-7.74, 3.59, 46.6], [-2.23, 4.8, 46.43], [-8.4, 1.24, 46.43], [-2.24, 2.15, 46.38], [-8.41, 5.72, 46.38], [-4.52, 0.81, 46.33], [-10.69, 4.37, 46.33], [-0.06, 2.63, 46.16], [-6.23, 6.19, 46.16], [-5.27, 7.06, 45.31], [-11.44, 3.5, 45.31], [-4.3, 6.19, 44.49], [-10.47, 2.63, 44.49], [-12.2, 4.35, 44.28], [-6.03, 0.79, 44.28], [-2.13, 5.72, 44.25], [-8.3, 2.16, 44.25], [-2.14, 1.24, 44.2], [-8.31, 4.8, 44.2], [-2.82, 3.59, 44.01], [-8.99, 0.03, 44.01], [-2.53, 2.32, 43.17], [-8.7, 5.88, 43.17], [-3.78, 1.93, 42.35], [-9.95, 5.49, 42.35], [-1.4, 2.55, 42.15], [-7.57, 6.11, 42.15], [-5.27, 0.26, 42.1], [-11.44, 3.83, 42.1], [-2.96, 6.12, 42.07], [-9.13, 2.56, 42.07], [-0.59, 5.48, 41.85], [-6.76, 1.92, 41.85], [-1.81, 5.95, 41.06], [-8.0, 2.31, 41.04], [-1.54, 0.1, 40.24], [-7.71, 3.53, 40.15], [-2.22, 4.91, 39.97], [-8.38, 1.18, 40.04], [-2.33, 2.16, 39.93], [-8.4, 5.61, 39.95], [-4.5, 0.79, 39.9], [-10.67, 4.39, 39.94], [-0.13, 2.74, 39.79], [-6.19, 6.13, 39.82], [-5.33, 7.04, 38.92], [-11.51, 3.57, 38.95], [-4.37, 6.19, 38.06], [-10.61, 2.7, 38.03], [-12.26, 4.49, 37.93], [-6.22, 0.78, 38.02], [-2.29, 5.71, 37.95], [-8.23, 1.61, 37.84], [-2.06, 1.35, 37.83], [-8.36, 4.97, 37.65], [-2.88, 3.66, 37.68], [-9.61, 7.04, 38.13], [-2.43, 2.44, 36.76], [-9.12, 6.11, 36.94], [-3.49, 2.01, 35.81], [-10.29, 5.57, 36.1], [-1.14, 2.87, 36.0], [-8.27, -0.02, 36.14], [-11.4, 3.6, 36.03]], "largest_force_eV_per_A": 0.039}, "notes_on_the_results": {"warnings": ["The slab of Sb₂TeSe₂ carries a field, by which its levels are put 0.77 eV lower at the interface than in its middle. The values are less sure for that.", "In the slab of Sb₂TeSe₂, the elements' potentials have shifted from the bulk's by amounts that differ by 0.32 eV, and their mean places its edges.", "Spin–orbit coupling may close or invert Sb₂TeSe₂'s gap, so its edges may be out by a few tenths of an eV.", "BiPO₄'s bare levels, and so the dipole, are those of its partly filled plane, and may be far from a real surface's. So may the line-up, where the crystals hardly bond.", "The joined cell has rearranged, moving an atom of O in BiPO₄ by 1.3 Å, and another search could end elsewhere.", "Alone, the slab of BiPO₄ has rearranged, moving an atom of O by 1.3 Å, much as in the joined cell. Its bare levels are that slab's, and the work is measured against it.", "The comparison with measurements had no search of the whole zone, and took every spin–orbit shift from r²SCAN, so it doesn't test how the edges of Sb₂TeSe₂ and BiPO₄ are found here."], "why_null": "Values of bare_ionisation_energy_eV and bare_electron_affinity_eV that aren't known to be sound are left out."}, "run_times": ["structure search with the learned potential PET-MAD and D3 (198 atoms): 777 s on 16 vCPUs (AMD EPYC).", "r²SCAN+rVV10 potentials and edges of a bulk crystal in our DFT code, 2 runs (5 to 18 atoms): 6 to 7 s each on 16 vCPUs (AMD EPYC).", "HSE06 band edges of a bulk crystal in our DFT code, 2 runs (5 to 18 atoms): 21 to 23 s each on 16 vCPUs (AMD EPYC, Intel Xeon).", "r²SCAN+rVV10 relaxation of a slab in our DFT code, 3 runs (90 to 198 atoms): 145 to 2,193 s each on 16 vCPUs (Intel Xeon).", "r²SCAN+rVV10 single point of a slab in our DFT code, 3 runs (90 to 198 atoms): 68 to 523 s each on 16 vCPUs (Intel Xeon).", "HSE06 band edges of Sb₂TeSe₂, at listed points and over the zone, in our DFT code (5 atoms): 22 s on 16 vCPUs (Intel Xeon).", "HSE06 band edges of Sb₂TeSe₂ over the zone, without and with spin–orbit coupling, each started from r²SCAN, in our DFT code (5 atoms): 251 s on 16 vCPUs (Intel Xeon).", "HSE06 band edges of BiPO₄, at listed points and over the zone, in our DFT code (18 atoms): 28 s on 16 vCPUs (AMD EPYC).", "HSE06 band edges of BiPO₄ over the zone, without and with spin–orbit coupling, each started from r²SCAN, in our DFT code (18 atoms): 442 s on 16 vCPUs (Intel Xeon)."]}